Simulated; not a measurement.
{"formula": "Sr3Lu(BO3)3", "space_group": "R-3", "property": "effective masses", "method": {"name": "r²SCAN without spin–orbit coupling or phonons, as the bare bands' conductivity masses, averaged over each edge's carriers at 300 K", "program": "The DFT code and BoltzTraP2 26.3.1", "known_error": "We have no test on bands as narrow as its holes', whose masses depend strongly on the functional, and whose real carriers often hop as small polarons, while in our tests the electrons' masses of 12 semiconductors were 8% off HSE06's."}, "notes": ["A carrier's mass is the harmonic mean over directions.", "The distance to the next band is the least at one k-point, among the states within 0.1 eV of the edge.", "r²SCAN puts lutetium's filled 4f level too high, so it may form the valence top here or mix into it, where a real crystal's doesn't.", "Coordinates of k are in the reciprocal axes of the conventional cell.", "The remaining notes are on the crystal's structure and ground state.", "The gap in r²SCAN is typically 20 to 30% too narrow, by our tests."], "structure": {"cell": {"a": 12.281, "c": 9.32}, "sites": [["Sr", "18f", 0.0411, 0.4675, 0.3112], ["Lu", "3a", 0, 0, 0], ["Lu", "3b", 0, 0, 0.5], ["B", "18f", 0.057, 0.1988, 0.2357], ["O", "18f", 0.0004, 0.7376, 0.8118], ["O", "18f", 0.0409, 0.8784, 0.1432], ["O", "18f", 0.0555, 0.1722, 0.3805]], "relaxed_in": "r²SCAN", "starting_structure": "a guess, made by putting other elements into another crystal's structure, and relaxing or resizing it with learned potentials"}, "values": {"electron_mass_mₑ": 0.5, "electron_masses_by_direction_mₑ": {"in the ab plane": 0.48, "along c": 0.55}, "electron_density_of_states_mass_mₑ": 0.49, "effective_density_of_conduction_states_at_300_K_per_cm3": 8.7e+18, "conduction_bottom_at": "Γ", "distance_to_the_next_conduction_band_eV": 0.52, "hole_mass_mₑ": 8.5, "hole_masses_by_direction_mₑ": {"in the ab plane": 10, "along c": 6.2}, "hole_density_of_states_mass_mₑ": 16, "effective_density_of_valence_states_at_300_K_per_cm3": 1.6e+21, "valence_top_at": "near k = (0.67, −0.56, 0.17)", "distance_to_the_next_valence_band_eV": 0.0}, "ground_state": {"method": "r²SCAN", "program": "dft", "energy_above_hull_meV_per_atom": 0, "magnetic_order": "none"}, "run_times": {"this_property": ["r²SCAN single point with band energies, 5 runs (32 atoms, 3×3×3 k-mesh): from 12 s (bands at 105 k-points) to 63 s (bands at 320 k-points) on 16 vCPUs, summing to 3.1 min.", "r²SCAN single point with band energies (32 atoms, 3×3×3 k-mesh, bands at 1 k-point): 14 s on 4 vCPUs (Intel Xeon).", "BoltzTraP2, band interpolation and Boltzmann transport (32 atoms, 7 bands, 327 irreducible k-points): 3 s on 4 vCPUs (AMD EPYC).", "Together these used 50 vCPU-minutes."]}}